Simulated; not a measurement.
{"series": "Crystals of I and Pt", "what_changes": "the composition, and with it the structure", "about": "These values are gathered from the members' own records, and the series may have further members that aren't given here. A pair of members is compared in the methods that have both. The methods disagree on it if two put it in opposite orders, each by more than any stated margin, and it's otherwise too close to tell if one is within that margin. Signs are counted likewise. A percentage is null where the mean size is within the margin. Agreement between methods doesn't show that they're right.", "quantities": [{"quantity": "the static energy of formation from the elements, in eV an atom", "methods_and_checks": ["Plane-wave PAW DFT, with no Hubbard U or spin–orbit coupling. rev-vdW-DF2 made the structures, and the other functionals are single points on those. Each energy had a search for lower electronic states, and is extrapolated to no smearing. optB88-vdW is close kin to rev-vdW-DF2, so their agreement shows little, and RPBE has no dispersion, which leaves layered and molecular crystals strained or unbound. I is counted from the free molecule. This sort of solid hasn't been checked against measurements here."], "members": [{"member": "PtI4 in Pbca (61)", "rev-vdW-DF2": -0.444, "r²SCAN+rVV10": -0.49, "optB88-vdW": -0.504, "RPBE": -0.106}, {"member": "PtI3 in C2/c (15)", "rev-vdW-DF2": -0.432, "r²SCAN+rVV10": -0.486, "optB88-vdW": -0.492, "RPBE": -0.118}, {"member": "Pt3I8 in P4_12_12 (92)", "rev-vdW-DF2": -0.413, "r²SCAN+rVV10": -0.469, "optB88-vdW": -0.473, "RPBE": -0.137}, {"member": "PtI2 in P2_1/c (14)", "rev-vdW-DF2": -0.38, "r²SCAN+rVV10": -0.44, "optB88-vdW": -0.443, "RPBE": -0.149}], "agreement": {"margin": 0.01, "all methods": {"on_each_member's_sign": {"agree": 4, "disagree": 0}, "on_each_pair's_order": {"agree": 0, "disagree": 6}}, "r²SCAN+rVV10 against rev-vdW-DF2": {"on_each_member's_sign": {"agree": 4, "disagree": 0}, "on_each_pair's_order": {"agree": 5, "disagree": 0, "too_close_to_tell": 1}, "mean_difference": -0.054, "mean_absolute_difference_as_percent_of_the_mean_size": 12.9, "mean_absolute_difference_in_changes_between_members_as_percent_of_their_mean_size": 20.9}, "optB88-vdW against rev-vdW-DF2": {"on_each_member's_sign": {"agree": 4, "disagree": 0}, "on_each_pair's_order": {"agree": 6, "disagree": 0}, "mean_difference": -0.0607, "mean_absolute_difference_as_percent_of_the_mean_size": 14.6, "mean_absolute_difference_in_changes_between_members_as_percent_of_their_mean_size": 4.3}, "RPBE against rev-vdW-DF2": {"on_each_member's_sign": {"agree": 4, "disagree": 0}, "on_each_pair's_order": {"agree": 0, "disagree": 6}, "mean_difference": 0.29, "mean_absolute_difference_as_percent_of_the_mean_size": 69.4, "mean_absolute_difference_in_changes_between_members_as_percent_of_their_mean_size": 170.1}}}]}